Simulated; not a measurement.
{"solid": "Cu3N", "about": "A crystal that was tested as a rival to conductors in their atomic layer deposition. It may be unstable, or no solid at these temperatures. It was relaxed from a database's structure, with no shaking. No other forms were searched, so this needn't be the lowest or the usual one.", "method": "Plane-wave PAW DFT, with no Hubbard U or spin–orbit coupling. rev-vdW-DF2 made the structures, and the other functionals are single points on those. Each energy had a search for lower electronic states, and is extrapolated to no smearing. optB88-vdW is close kin to rev-vdW-DF2, so their agreement shows little, and RPBE has no dispersion, which leaves layered and molecular crystals strained or unbound. Every functional's thermal terms come from rev-vdW-DF2's harmonic phonons (by phonopy), at a fixed volume, with no electronic, magnetic or configurational entropy. Melting, sublimation and other changes of phase are ignored.", "lab_check": "This sort of solid hasn't been checked against measurements here.", "formation_in_eV_an_atom": {"from": "solid Cu and N₂ as an ideal gas at 1 bar", "static_energy": {"rev-vdW-DF2": 0.262, "r²SCAN+rVV10": 0.241, "optB88-vdW": 0.232, "RPBE": 0.342}, "agreement_on_that": "The methods agree on the sign, and range over 0.11 eV an atom, or 41% of their mean.", "enthalpy_at_298_K": {"rev-vdW-DF2": 0.263, "r²SCAN+rVV10": 0.242, "optB88-vdW": 0.233, "RPBE": 0.343}, "free_energy_at_200_°C": {"rev-vdW-DF2": 0.349, "r²SCAN+rVV10": 0.327, "optB88-vdW": 0.319, "RPBE": 0.429}, "free_energy_at_300_°C": {"rev-vdW-DF2": 0.366, "r²SCAN+rVV10": 0.345, "optB88-vdW": 0.336, "RPBE": 0.447}, "free_energy_at_400_°C": {"rev-vdW-DF2": 0.384, "r²SCAN+rVV10": 0.362, "optB88-vdW": 0.354, "RPBE": 0.464}}, "in_rev-vdW-DF2": {"space_group": "Pm-3m (221)", "volume_in_Å³_an_atom": 13.83, "shortest_distances_in_Å": {"Cu–Cu": 2.694, "Cu–N": 1.905}, "structure": {"cell": {"a_Å": 3.81, "b_Å": 3.81, "c_Å": 3.81, "alpha": 90.0, "beta": 90.0, "gamma": 90.0}, "fractional_positions": "Cu 0.0000 0.0000 0.5000; Cu 0.0000 0.5000 0.0000; Cu 0.5000 0.0000 0.0000; N 0.0000 0.0000 0.0000"}, "phonons": {"atoms_in_the_supercell": 36, "highest_in_cm⁻¹_with_no_LO–TO_splitting": 641, "zero_point_energy_in_eV_an_atom": 0.047, "entropy_at_298_K_in_J/K_a_mole_of_formula_units": 123.9}}, "Kohn–Sham_gap_in_eV_on_the_k-mesh,_which_can_miss_the_band_edges_or_a_crossing": {"rev-vdW-DF2": 0.44, "r²SCAN+rVV10": 0.46, "optB88-vdW": 0.5, "RPBE": 0.39}, "run_times": ["rev-vdW-DF2 relaxation of a crystal (4 atoms): 5 s on 16 vCPUs (AMD EPYC).", "rev-vdW-DF2 single point, with a search for lower electronic states (4 atoms): 7 s on 16 vCPUs (AMD EPYC).", "r²SCAN+rVV10 single point, with a search for lower electronic states (4 atoms): 17 s on 16 vCPUs (AMD EPYC).", "optB88-vdW single point, with a search for lower electronic states (4 atoms): 9 s on 16 vCPUs (AMD EPYC).", "RPBE single point, with a search for lower electronic states (4 atoms): 8 s on 16 vCPUs (AMD EPYC).", "rev-vdW-DF2 forces for phonopy's finite displacements, in the DFT code (36 atoms): 51 s on 16 vCPUs (AMD EPYC)."]}